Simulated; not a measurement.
{"formula": "Ca3GaSb3", "space_group": "Pnma", "property": "plasma frequency and Fermi velocity", "method": {"name": "r²SCAN+rVV10", "program": "The DFT code and BoltzTraP2 26.3.1", "known_error": "In our tests on 28 metals, its plasma frequencies missed the measured ones by 13% in the median and were mostly too high, most of all in the magnets Fe and FeSn, at 1.7 and 2.6 times the measured."}, "notes": ["The remaining notes are on the crystal's structure and ground state.", "The ground state's band edges weren't searched for again with spin–orbit coupling, so its gap with that may be too wide. The ground state's two gaps alone don't show whether spin–orbit coupling has inverted the bands."], "caution": "Some of these results are doubtful; see the notes after them.", "values": {"plasma_frequency_eV": null, "rms_fermi_velocity_1e5_m_per_s": null, "resistivity_times_mean_free_path_1e-16_ohm_m2": null}, "structure": {"cell": {"a": 12.807, "b": 4.47, "c": 14.249}, "sites": [["Ca", "4c", 0.0574, 0.25, 0.1121], ["Ca", "4c", 0.2738, 0.25, 0.2763], ["Ca", "4c", 0.3511, 0.25, 0.9942], ["Ga", "4c", 0.0699, 0.25, 0.7038], ["Sb", "4c", 0.0401, 0.25, 0.3492], ["Sb", "4c", 0.1161, 0.25, 0.8913], ["Sb", "4c", 0.2574, 0.25, 0.616]], "relaxed_in": "r²SCAN+rVV10", "starting_structure": "a guess, made by putting other elements into another crystal's structure, and relaxing or resizing it with learned potentials"}, "ground_state": {"method": "r²SCAN+rVV10", "program": "dft", "energy_above_hull_meV_per_atom": 2, "magnetic_order": "none"}, "notes_on_the_results": {"notes": ["BoltzTraP2 interpolated the bands from 6160 irreducible k-points. The sums over the Fermi surface are at 300 K, without spin–orbit coupling. The plasma frequency is Drude's, unscreened. All electrons are taken to have one mean free path λ, which isn't calculated. Correlations that make electrons heavier are left out. The figures below failed a check, so they are only a guide, and aren't given as values.", "The plasma frequency is 0.32 eV along b, 0.19 along a and 0.17 along c, with a root mean square of 0.24. The root-mean-square velocity is 2.72 × 10⁵ m/s. On their own k-mesh, these sums have 0.008 states per eV and atom at the Fermi level.", "The resistivity times λ is 1600 × 10⁻¹⁶ Ω m² along b, 3600 along a and 4100 along c, with a harmonic mean of 2600. A product of over 999 isn't given as a value, since it is only rough, and the k-mesh's noise can make it far too low.", "With under 0.02 states per eV and atom at the Fermi level the sums are unsure, since the k-meshes may miss or misjudge such small pockets of carriers. The valence and conduction bands overlap by next to nothing, if at all, so the number of carriers depends strongly on the temperature.", "A plasma frequency under 0.2 eV may be mostly the k-mesh's noise.", "The remaining notes are on the crystal's structure and ground state.", "The ground state's bands, in r²SCAN+rVV10, touch or overlap only slightly, and that functional can close a real gap."]}, "run_times": {"this_property": ["r²SCAN+rVV10 single point with band energies, 19 runs (28 atoms, 81 k-points): from 29 s (bands at 28 k-points) to 6.1 min (bands at 1,103 k-points) on 16 vCPUs (AMD EPYC), summing to 64 min.", "BoltzTraP2, band interpolation and Boltzmann transport, 6 runs (28 atoms): from 2 s (6 bands, 144 irreducible k-points) to 23 s (7 bands, 2,205 irreducible k-points) on 4 vCPUs, summing to 38 s.", "BoltzTraP2, band interpolation and Boltzmann transport (28 atoms, 7 bands, 6,160 irreducible k-points): 1.9 min on 32 vCPUs (AMD EPYC).", "Together these used 18 vCPU-hours."]}}